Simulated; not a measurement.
{"subject": "Diffusion of H along the coincidence interface of Mo(110) with two sheets of graphene", "series": ["Solutes and the host's own atoms diffusing along the coincidence interface of Mo(110) with two sheets of graphene, in which the moving element changes", "Diffusion of H along interfaces of Mo (bcc), in which the liner or cap changes"], "method": "Plane-wave PAW r²SCAN+rVV10, at a cutoff of 510 eV, with no spin–orbit coupling, zero-point energy, tunnelling or entropy. The periodic cell has 184 sites and one defect, 10.4 Å from its images. Its size is fixed, as are the atoms at its second interface, 13.3 Å away through the Mo and 5.9 Å on the other side. The sheets were kept from sliding as a whole. The perfect crystal's cell has 128 sites, and meshes that are about as dense. A learned potential proposed the defect's forms and the hops between them, some of several atoms at once, from 4.5 Å into the Mo, where heights are negative, to 1.0 Å beyond the interface. The guest wasn't tried on the sites of the C or inside that, where it may lie lower. An optimiser of ours then relaxed on r²SCAN+rVV10's forces the forms that might be lowest, and the forms and saddles of the lowest routes, aiming at 0.03 eV/Å, on 4 k-points and with a Gaussian smearing of 0.25 eV. Those runs had no spin. Hops in which atoms pass from site to site in a ring round the cell were left out. Each relaxed hop was traced from end to end, in steps that move no atom by more than about 0.7 Å, so a short one may have no points but its ends and its top. No frequencies were calculated. Each energy is a single point on 28 k-points, with a search for lower electronic states, extrapolated from a smearing of 0.15 eV. There the program solves a few k-points and interpolates to the rest, and the search's trials take a coarser mesh. The other methods are such single points on r²SCAN+rVV10's deciding structures, on 28 k-points, scaled to their own volume of Mo: rev-vdW-DF2 (480 eV, lengths × 1.0015) and RPBE+D4 (480 eV, lengths × 0.9959). Lengths, charges and moments are r²SCAN+rVV10's. A route is a chain of hops that carries H on without end, at least partly along the named direction, and its migration barrier is its highest point over that defect's lowest form. Each activation energy counts from the lowest state in its own cell, so where the interface binds the mover it can have a higher one than the crystal and still carry more. An activation energy adds the cost of forming that defect from the lowest state of H in the same cell, with the host's atoms taken from or given to the perfect crystal. H was made to travel only as an interstitial.", "known_errors": "In random cases without a gap, a second search, twice as hard and on another potential, changed the easiest direction's value by 0.03 eV on average (2% of the mean value), and by over 0.1 eV in 4 of 32, and the other direction's by 0.02 eV on average (1% of the mean value), and by over 0.1 eV in 3 of 32. In tests, mostly of metals' grain boundaries, a new search in a cell of about twice the area changed the easiest direction's value by 0.15 eV on average (8% of the mean value), and by over 0.1 eV in 7 of 12, and the other direction's by 0.13 eV on average (6% of the mean value), and by over 0.1 eV in 3 of 11. One ordered boundary or interface at 0 K isn't a real one, which is more disordered and has many routes.", "lab_check": "This sort missed its lab check, of activation energies along wires' interfaces. Differences between liners or caps were off by 0.39 eV, or 128% of their measured size. Real liners and caps are often amorphous, and ours are crystals.", "clean_interface": {"method": "r²SCAN+rVV10", "surface_cells_of_wire_and_partner": [16, 22], "angle_between_their_shortest_lattice_vectors_deg": 6.2, "wire_strain_percent": 0, "partner_principal_strains_percent": [-0.1, -2.6], "wire_thickness_A": 13.3, "partner_thickness_A": 5.9, "wire_atoms_in_a_full_layer": 16, "wire_atoms_added_at_the_interface": 0, "wires_outer_layers": [{"atoms": 16, "spacing_from_the_partners_first_layer_A": 2.43}], "pairs_across_the_interface": {"Mo-C": {"shortest_A": 2.25, "within_2.76_A": {"pairs_per_nm2": 33.1, "mean_A": 2.51}}}, "work_of_separation_J_m2": 0.99, "work_of_parting_one_layer_within_the_wire_J_m2": 6.68, "found_by": "learned potentials' searches over translations and the number of the wire's atoms, with the lowest forms relaxed in r²SCAN+rVV10. The orientation and termination were chosen, and the interface was kept sharp."}, "doubts": ["Some of these results are doubtful; see the notes after them."], "in_the_perfect_crystal": [{"defect": "H on a site", "searched": {"PET-MAD": {"starts": 5, "forms": 1}, "r²SCAN+rVV10": {"forms": 1}}, "forms": [{"form": "A", "H": {"neighbours_A": {"Mo": [1.88, 2.21, 2.23, 2.25, 2.26]}, "next_atom_beyond_those_A": 3.34, "Voronoi_volume_A3": 13.5, "from_the_nearest_Mo_site_A": 1.25, "Bader_charge_e": -0.41}, "over_the_lowest_form_eV": {"r²SCAN+rVV10": 0.0}}], "lowest_form_over_the_lowest_state_of_H_here_eV": {"r²SCAN+rVV10": 2.14, "rev-vdW-DF2": 1.85, "RPBE+D4": 2.29}}, {"defect": "H as an interstitial", "searched": {"PET-MAD": {"starts": 18, "forms": 1, "paths": 12}, "r²SCAN+rVV10": {"forms": 1, "paths": 2, "further_tops_looked_at": 1}}, "forms": [{"form": "A", "H": {"neighbours_A": {"Mo": [1.83, 1.83, 1.83, 1.83]}, "next_atom_beyond_those_A": 2.85, "Voronoi_volume_A3": 8.7, "Bader_charge_e": -0.55}, "over_the_lowest_form_eV": {"r²SCAN+rVV10": 0.0}}], "lowest_form_over_the_lowest_state_of_H_here_eV": {"r²SCAN+rVV10": 0.0, "rev-vdW-DF2": 0.0, "RPBE+D4": 0.0}, "main_hops": [{"hop": 1, "between_forms": ["A", "A"], "atoms_that_move_A": [["H", 1.11]], "H_at_the_top": {"neighbours_A": {"Mo": [1.77, 1.77, 1.82]}, "next_atom_beyond_those_A": 2.27, "Voronoi_volume_A3": 8.8, "Bader_charge_e": -0.54}, "top_over_its_two_ends_eV": {"r²SCAN+rVV10": [0.17, 0.17]}, "top_over_the_lowest_form_eV": {"r²SCAN+rVV10": 0.17}}], "lowest_route_in_any_direction": {"hops_in_a_repeat": 3, "repeat_A": 2.72, "highest_hop": 1, "migration_barrier_eV": {"r²SCAN+rVV10": 0.17, "rev-vdW-DF2": 0.16, "RPBE+D4": 0.15}}}], "at_the_interface": [{"defect": "H on a site", "searched": {"PET-MAD": {"starts": 48, "forms": 38}, "r²SCAN+rVV10": {"forms": 6}}, "forms": [{"form": "A", "H": {"height_A": -1.17, "neighbours_A": {"Mo": [1.88, 2.04, 2.19, 2.47]}, "next_atom_beyond_those_A": 2.89, "Voronoi_volume_A3": 14.5, "from_the_nearest_Mo_site_A": 1.36, "Bader_charge_e": -0.44}, "over_the_lowest_form_eV": {"r²SCAN+rVV10": 0.0}}], "lowest_form_over_the_lowest_state_of_H_here_eV": {"r²SCAN+rVV10": 1.14, "rev-vdW-DF2": 1.11, "RPBE+D4": 1.61}}, {"defect": "H as an interstitial", "searched": {"PET-MAD": {"starts": 224, "forms": 102, "paths": 562}, "r²SCAN+rVV10": {"forms": 9, "paths": 8, "further_tops_looked_at": 10}}, "forms": [{"form": "A", "H": {"height_A": -0.41, "neighbours_A": {"Mo": [1.88, 1.9, 1.91]}, "next_atom_beyond_those_A": 2.31, "Voronoi_volume_A3": 10.3, "Bader_charge_e": -0.47}, "over_the_lowest_form_eV": {"r²SCAN+rVV10": 0.0}}, {"form": "B", "H": {"height_A": -0.44, "neighbours_A": {"Mo": [1.87, 1.89, 1.9]}, "next_atom_beyond_those_A": 2.31, "Voronoi_volume_A3": 10.1, "Bader_charge_e": -0.47}, "over_the_lowest_form_eV": {"r²SCAN+rVV10": 0.04}}, {"form": "C", "H": {"height_A": -0.44, "neighbours_A": {"Mo": [1.86, 1.89, 1.9]}, "next_atom_beyond_those_A": 2.3, "Voronoi_volume_A3": 9.9, "Bader_charge_e": -0.47}, "over_the_lowest_form_eV": {"r²SCAN+rVV10": 0.08}}, {"form": "D", "H": {"height_A": -0.45, "neighbours_A": {"Mo": [1.87, 1.9, 1.91]}, "next_atom_beyond_those_A": 2.29, "Voronoi_volume_A3": 10.0, "Bader_charge_e": -0.47}, "over_the_lowest_form_eV": {"r²SCAN+rVV10": 0.17}}, {"form": "E", "H": {"height_A": -0.41, "neighbours_A": {"Mo": [1.88, 1.9, 1.93]}, "next_atom_beyond_those_A": 2.32, "Voronoi_volume_A3": 10.2, "Bader_charge_e": -0.47}, "over_the_lowest_form_eV": {"r²SCAN+rVV10": 0.22}}, {"form": "F", "H": {"height_A": -0.48, "neighbours_A": {"Mo": [1.88, 1.88, 1.89]}, "next_atom_beyond_those_A": 2.29, "Voronoi_volume_A3": 9.8, "Bader_charge_e": -0.47}, "over_the_lowest_form_eV": {"r²SCAN+rVV10": 0.27}}, {"form": "G", "H": {"height_A": -0.5, "neighbours_A": {"Mo": [1.86, 1.88, 1.88]}, "next_atom_beyond_those_A": 2.24, "Voronoi_volume_A3": 9.5, "Bader_charge_e": -0.47}, "over_the_lowest_form_eV": {"r²SCAN+rVV10": 0.4}}, {"form": "H", "H": {"height_A": -0.51, "neighbours_A": {"Mo": [1.83, 1.87, 1.88]}, "next_atom_beyond_those_A": 2.17, "Voronoi_volume_A3": 9.5, "Bader_charge_e": -0.47}, "over_the_lowest_form_eV": {"r²SCAN+rVV10": 0.53}}], "lowest_form_over_the_lowest_state_of_H_here_eV": {"r²SCAN+rVV10": 0.0, "rev-vdW-DF2": 0.0, "RPBE+D4": 0.0}, "main_hops": [{"hop": 1, "between_forms": ["C", "E"], "atoms_that_move_A": [["H", 1.86]], "H_at_the_top": {"height_A": -0.18, "neighbours_A": {"Mo": [1.78, 1.79]}, "next_atom_beyond_those_A": 2.12, "Voronoi_volume_A3": 10.6, "Bader_charge_e": -0.44}, "top_over_its_two_ends_eV": {"r²SCAN+rVV10": [0.44, 0.3]}, "top_over_the_lowest_form_eV": {"r²SCAN+rVV10": 0.52}}, {"hop": 2, "between_forms": ["G", "D"], "atoms_that_move_A": [["H", 1.9]], "H_at_the_top": {"height_A": -0.27, "neighbours_A": {"Mo": [1.76, 1.76]}, "next_atom_beyond_those_A": 2.04, "Voronoi_volume_A3": 10.1, "Bader_charge_e": -0.43}, "top_over_its_two_ends_eV": {"r²SCAN+rVV10": [0.33, 0.56]}, "top_over_the_lowest_form_eV": {"r²SCAN+rVV10": 0.72}}, {"hop": 3, "between_forms": ["G", "H"], "atoms_that_move_A": [["H", 1.9]], "H_at_the_top": {"height_A": -0.23, "neighbours_A": {"Mo": [1.76, 1.77]}, "next_atom_beyond_those_A": 2.21, "Voronoi_volume_A3": 9.7, "Bader_charge_e": -0.44}, "top_over_its_two_ends_eV": {"r²SCAN+rVV10": [0.42, 0.29]}, "top_over_the_lowest_form_eV": {"r²SCAN+rVV10": 0.82}}, {"hop": 4, "between_forms": ["H", "F"], "atoms_that_move_A": [["H", 1.9]], "H_at_the_top": {"height_A": -0.27, "neighbours_A": {"Mo": [1.76, 1.77]}, "next_atom_beyond_those_A": 2.1, "Voronoi_volume_A3": 10.1, "Bader_charge_e": -0.44}, "top_over_its_two_ends_eV": {"r²SCAN+rVV10": [0.32, 0.58]}, "top_over_the_lowest_form_eV": {"r²SCAN+rVV10": 0.85}}], "lowest_route_along_[-111]": {"hops_in_a_repeat": 8, "repeat_A": {"[-111]": 1.82, "[1-12]": 10.27}, "highest_hop": 4, "migration_barrier_eV": {"r²SCAN+rVV10": 0.85, "rev-vdW-DF2": 0.8}}, "lowest_route_along_[1-12]": {"hops_in_a_repeat": 8, "repeat_A": {"[-111]": 1.82, "[1-12]": 10.27}, "highest_hop": 4, "migration_barrier_eV": {"r²SCAN+rVV10": 0.85, "rev-vdW-DF2": 0.8}}}], "result": {"in the perfect crystal": {"carried_in_r²SCAN+rVV10_by": "H as an interstitial", "activation_energy_eV": {"r²SCAN+rVV10": 0.17, "rev-vdW-DF2": 0.16, "RPBE+D4": 0.15}}, "along [-111]": {"carried_in_r²SCAN+rVV10_by": "H as an interstitial", "activation_energy_eV": {"r²SCAN+rVV10": 0.85, "rev-vdW-DF2": 0.8}}, "along [1-12]": {"carried_in_r²SCAN+rVV10_by": "H as an interstitial", "activation_energy_eV": {"r²SCAN+rVV10": 0.85, "rev-vdW-DF2": 0.8}}, "segregation_energy_eV_negative_if_bound": {"r²SCAN+rVV10": -1.03, "rev-vdW-DF2": -0.99, "RPBE+D4": -0.79}, "easiest_top_over_the_lowest_state_in_the_perfect_crystal_eV": {"r²SCAN+rVV10": -0.18, "rev-vdW-DF2": -0.19}, "easiest_direction_less_the_perfect_crystal_eV": {"r²SCAN+rVV10": 0.67, "rev-vdW-DF2": 0.64}, "agreement": "The methods agree on the sign. In r²SCAN+rVV10 and rev-vdW-DF2 the activation energy is higher along the interface. They span 0.03 eV, or 4% of the largest.", "with_the_segregation_energy_counted": {"about": "That difference plus the segregation energy is the change in the activation energy of the flux of H, while it's dilute and in equilibrium with the perfect crystal. A strongly bound one soon fills its sites, and then gains less.", "easiest_direction_less_the_perfect_crystal_eV": {"r²SCAN+rVV10": -0.36, "rev-vdW-DF2": -0.35}, "agreement": "The methods agree on the sign. In r²SCAN+rVV10 and rev-vdW-DF2 that flux has a lower activation energy along the interface. They span 0.01 eV, or 3% of the largest."}, "log10_rates": {"about": "The common logarithm of (kT/h) exp(−E/kT), per second, with that activation energy as E. The prefactor is assumed, and entropies and correlation are left out, so it may be off by a few powers of ten.", "at_100_C": {"easiest direction": {"r²SCAN+rVV10": 1.4, "rev-vdW-DF2": 2.1, "spread": 0.7}, "perfect crystal": {"r²SCAN+rVV10": 10.6, "rev-vdW-DF2": 10.7, "RPBE+D4": 10.9, "spread": 0.3}}, "at_400_C": {"easiest direction": {"r²SCAN+rVV10": 6.8, "rev-vdW-DF2": 7.2, "spread": 0.4}, "perfect crystal": {"r²SCAN+rVV10": 11.9, "rev-vdW-DF2": 11.9, "RPBE+D4": 12.0, "spread": 0.1}}}}, "structures": {"of": "H as an interstitial, at the interface, relaxed in r²SCAN+rVV10", "cell_A": [[1.8149, 10.2666, 0.0], [-9.9819, 5.1333, 0.0], [1.5356, -0.8638, 19.158]], "interface_at_z_A": 9.58, "symbols": "Mo Mo Mo Mo Mo Mo Mo Mo Mo Mo Mo Mo Mo Mo Mo Mo C C C C C C C C C C C C C C C C C C C C C C C C C C C C C C C C C C C C C C C C C C C C Mo Mo Mo Mo Mo Mo Mo Mo Mo Mo Mo Mo Mo Mo Mo Mo Mo Mo Mo Mo Mo Mo Mo Mo Mo Mo Mo Mo Mo Mo Mo Mo Mo Mo Mo Mo Mo Mo Mo Mo Mo Mo Mo Mo Mo Mo Mo Mo Mo Mo Mo Mo Mo Mo Mo Mo Mo Mo Mo Mo Mo Mo Mo Mo Mo Mo Mo Mo Mo Mo Mo Mo Mo Mo Mo Mo Mo Mo Mo Mo C C C C C C C C C C C C C C C C C C C C C C C C C C C C C C C C C C C C C C C C C C C C H", "lowest_form_A": [[-5.23, 4.49, 16.46], [-6.16, 7.08, 16.45], [-1.6, 1.9, 16.57], [-2.49, 4.47, 16.54], [-3.43, 7.04, 16.46], [-4.33, 9.64, 16.54], [-5.24, 12.2, 16.53], [-7.96, 4.52, 16.47], [1.08, 1.96, 16.54], [0.21, 4.52, 16.55], [-0.71, 7.07, 16.53], [-1.64, 9.65, 16.5], [-2.53, 12.22, 16.48], [-7.04, 9.61, 16.46], [2.04, 7.05, 16.48], [1.11, 9.61, 16.55], [-6.44, 11.73, 13.68], [-5.47, 10.73, 13.52], [-4.09, 11.02, 13.56], [-3.12, 10.02, 13.72], [-1.77, 10.31, 14.09], [-0.78, 9.33, 14.22], [0.62, 9.62, 14.3], [1.61, 8.63, 14.22], [-5.86, 9.4, 13.68], [-4.89, 8.4, 13.66], [-3.52, 8.69, 13.7], [-2.56, 7.7, 13.98], [-1.18, 7.99, 14.18], [-0.19, 7.0, 14.26], [1.21, 7.29, 14.19], [2.19, 6.3, 14.02], [-7.6, 7.77, 14.23], [-6.64, 6.76, 14.11], [-5.28, 7.09, 13.94], [-4.32, 6.07, 14.05], [-2.96, 6.37, 14.09], [-1.99, 5.36, 14.28], [-0.59, 5.66, 14.36], [0.4, 4.66, 14.29], [1.79, 4.97, 14.17], [-7.2, 9.11, 14.05], [-7.05, 5.42, 14.1], [-6.09, 4.4, 14.0], [-4.73, 4.73, 14.13], [-3.77, 3.72, 14.28], [-2.39, 4.03, 14.28], [-1.4, 3.03, 14.4], [0.0, 3.32, 14.39], [1.0, 2.32, 14.28], [-4.66, 13.35, 13.74], [-3.7, 12.34, 13.77], [-4.17, 2.38, 14.13], [-1.37, 11.65, 14.26], [-1.8, 1.7, 14.33], [-0.8, 0.7, 14.41], [0.6, 0.99, 14.32], [-8.41, 5.11, 14.13], [-6.99, 14.05, 14.03], [-6.04, 13.06, 13.74], [-6.17, 3.21, 18.65], [-7.05, 5.78, 18.64], [-0.72, 10.9, 18.69], [-3.45, 3.21, 18.68], [-4.33, 5.79, 18.64], [-5.23, 8.35, 18.64], [-6.14, 10.93, 18.65], [2.92, 8.35, 18.67], [0.21, 0.65, 18.71], [-0.7, 3.22, 18.72], [-1.61, 5.78, 18.7], [-2.51, 8.34, 18.67], [-3.44, 10.9, 18.66], [2.05, 3.22, 18.67], [1.13, 5.79, 18.68], [0.2, 8.34, 18.68], [-6.78, 13.06, 1.73], [-9.49, 5.35, 1.74], [-3.15, 10.49, 1.74], [-4.06, 13.06, 1.73], [-6.78, 5.36, 1.73], [-7.68, 7.92, 1.72], [-8.59, 10.49, 1.74], [0.49, 7.92, 1.74], [-0.42, 10.49, 1.74], [-3.15, 2.79, 1.75], [-4.06, 5.36, 1.74], [-4.97, 7.93, 1.73], [-5.87, 10.49, 1.73], [-0.42, 2.79, 1.74], [-1.33, 5.36, 1.74], [-2.24, 7.92, 1.74], [-7.69, 11.78, 3.96], [1.39, 9.21, 3.96], [-4.05, 9.2, 3.95], [-4.96, 11.77, 3.95], [-7.69, 4.08, 3.96], [-8.6, 6.64, 3.96], [0.48, 4.07, 3.96], [-0.43, 6.64, 3.97], [-1.32, 9.2, 3.97], [-2.24, 11.78, 3.96], [-4.97, 4.08, 3.95], [-5.88, 6.65, 3.95], [-6.79, 9.21, 3.95], [-1.33, 1.5, 3.96], [-2.24, 4.07, 3.97], [-3.14, 6.64, 3.96], [1.37, 5.34, 6.18], [0.49, 7.92, 6.23], [-4.96, 7.92, 6.15], [-5.87, 10.49, 6.13], [-6.78, 13.05, 6.16], [0.49, 0.21, 6.2], [-0.42, 2.77, 6.2], [-1.35, 5.35, 6.21], [-2.24, 7.91, 6.21], [-3.12, 10.5, 6.16], [-4.04, 13.07, 6.17], [-6.79, 5.35, 6.18], [-7.71, 7.9, 6.18], [-0.4, 10.48, 6.19], [-3.14, 2.81, 6.18], [-4.08, 5.37, 6.17], [0.51, 4.1, 8.41], [-0.43, 6.61, 8.42], [-5.86, 6.62, 8.33], [-6.77, 9.17, 8.31], [-7.66, 11.72, 8.32], [1.38, 9.16, 8.4], [-1.34, 1.45, 8.31], [-2.29, 4.09, 8.28], [-3.15, 6.66, 8.4], [-4.08, 9.25, 8.3], [-4.96, 11.81, 8.29], [-7.69, 4.09, 8.35], [-8.59, 6.62, 8.38], [-1.35, 9.21, 8.38], [-2.22, 11.76, 8.36], [-4.94, 4.06, 8.36], [-7.08, 12.68, 10.57], [-7.48, 11.35, 10.59], [-4.68, 11.97, 10.52], [-5.09, 10.64, 10.42], [-2.3, 11.3, 10.71], [-2.7, 9.96, 10.52], [0.01, 10.59, 11.17], [-0.38, 9.28, 10.86], [-6.49, 10.35, 10.45], [-6.89, 9.01, 10.56], [-4.09, 9.64, 10.53], [-4.49, 8.3, 10.51], [-1.74, 8.94, 10.67], [-2.14, 7.6, 10.7], [0.58, 8.26, 10.82], [0.16, 6.92, 10.76], [-8.28, 8.7, 10.74], [1.32, 2.24, 10.95], [-5.89, 8.01, 10.47], [-6.29, 6.67, 10.59], [-3.51, 7.29, 10.69], [-3.91, 5.97, 10.82], [-1.19, 6.58, 10.89], [-1.58, 5.28, 11.23], [1.12, 5.9, 10.66], [0.72, 4.56, 10.87], [-7.69, 6.38, 10.74], [-8.09, 5.04, 10.76], [-5.29, 5.68, 10.65], [-5.69, 4.34, 10.66], [-2.96, 4.98, 11.16], [-3.36, 3.65, 11.18], [-0.61, 4.28, 11.29], [-1.0, 2.95, 11.47], [-7.1, 4.05, 10.6], [-5.68, 12.98, 10.48], [-4.7, 3.35, 10.79], [-3.29, 12.28, 10.61], [-2.4, 2.65, 11.38], [-0.96, 11.6, 11.13], [-0.03, 1.94, 11.31], [-0.43, 0.61, 11.26], [2.34, 9.88, 10.98], [1.94, 8.56, 10.81], [-0.94, 3.11, 9.17]], "top_of_the_easiest_route_A": [[-5.23, 4.49, 16.46], [-6.16, 7.08, 16.45], [-1.6, 1.9, 16.57], [-2.49, 4.47, 16.54], [-3.43, 7.04, 16.46], [-4.33, 9.64, 16.54], [-5.24, 12.2, 16.53], [-7.96, 4.52, 16.47], [1.08, 1.96, 16.54], [0.21, 4.52, 16.55], [-0.71, 7.07, 16.53], [-1.64, 9.65, 16.5], [-2.53, 12.22, 16.48], [-7.04, 9.61, 16.46], [2.04, 7.05, 16.48], [1.11, 9.61, 16.55], [-6.44, 11.73, 13.68], [-5.47, 10.73, 13.52], [-4.09, 11.02, 13.56], [-3.12, 10.02, 13.72], [-1.77, 10.31, 14.09], [-0.78, 9.33, 14.22], [0.62, 9.62, 14.3], [1.61, 8.63, 14.22], [-5.86, 9.4, 13.68], [-4.89, 8.4, 13.66], [-3.52, 8.69, 13.7], [-2.56, 7.7, 13.98], [-1.18, 7.99, 14.18], [-0.19, 7.0, 14.26], [1.21, 7.29, 14.19], [2.19, 6.3, 14.02], [-7.6, 7.77, 14.23], [-6.64, 6.76, 14.11], [-5.28, 7.09, 13.94], [-4.32, 6.07, 14.05], [-2.96, 6.37, 14.09], [-1.99, 5.36, 14.28], [-0.59, 5.66, 14.36], [0.4, 4.66, 14.29], [1.79, 4.97, 14.17], [-7.2, 9.11, 14.05], [-7.05, 5.42, 14.1], [-6.09, 4.4, 14.0], [-4.73, 4.73, 14.13], [-3.77, 3.72, 14.28], [-2.39, 4.03, 14.28], [-1.4, 3.03, 14.4], [0.0, 3.32, 14.39], [1.0, 2.32, 14.28], [-4.66, 13.35, 13.74], [-3.7, 12.34, 13.77], [-4.17, 2.38, 14.13], [-1.37, 11.65, 14.26], [-1.8, 1.7, 14.33], [-0.8, 0.7, 14.41], [0.6, 0.99, 14.32], [-8.41, 5.11, 14.13], [-6.99, 14.05, 14.03], [-6.04, 13.06, 13.74], [-6.16, 3.21, 18.64], [-7.05, 5.77, 18.63], [-0.72, 10.9, 18.68], [-3.44, 3.21, 18.68], [-4.33, 5.78, 18.63], [-5.22, 8.35, 18.64], [-6.14, 10.92, 18.65], [2.93, 8.35, 18.67], [0.22, 0.64, 18.7], [-0.69, 3.21, 18.72], [-1.6, 5.78, 18.7], [-2.51, 8.33, 18.67], [-3.43, 10.9, 18.66], [2.05, 3.22, 18.67], [1.14, 5.79, 18.67], [0.21, 8.34, 18.68], [-6.76, 13.05, 1.72], [-9.48, 5.35, 1.73], [-3.14, 10.48, 1.74], [-4.05, 13.05, 1.73], [-6.77, 5.36, 1.72], [-7.67, 7.92, 1.72], [-8.57, 10.48, 1.73], [0.5, 7.92, 1.73], [-0.42, 10.48, 1.74], [-3.14, 2.79, 1.74], [-4.05, 5.36, 1.73], [-4.95, 7.92, 1.72], [-5.86, 10.49, 1.72], [-0.4, 2.78, 1.73], [-1.31, 5.35, 1.74], [-2.22, 7.91, 1.74], [-7.67, 11.77, 3.95], [1.41, 9.2, 3.95], [-4.03, 9.19, 3.95], [-4.94, 11.76, 3.94], [-7.67, 4.07, 3.94], [-8.58, 6.63, 3.95], [0.5, 4.06, 3.95], [-0.4, 6.63, 3.96], [-1.31, 9.19, 3.96], [-2.22, 11.76, 3.95], [-4.94, 4.07, 3.94], [-5.86, 6.64, 3.94], [-6.76, 9.2, 3.94], [-1.31, 1.5, 3.96], [-2.22, 4.06, 3.95], [-3.13, 6.62, 3.95], [1.43, 5.32, 6.15], [0.53, 7.91, 6.18], [-4.96, 7.92, 6.14], [-5.84, 10.48, 6.14], [-6.75, 13.04, 6.15], [0.51, 0.2, 6.18], [-0.4, 2.76, 6.19], [-1.3, 5.33, 6.19], [-2.22, 7.91, 6.2], [-3.11, 10.48, 6.16], [-4.01, 13.06, 6.16], [-6.76, 5.34, 6.16], [-7.68, 7.9, 6.17], [-0.39, 10.47, 6.2], [-3.11, 2.78, 6.18], [-4.04, 5.36, 6.16], [0.51, 4.08, 8.39], [-0.32, 6.59, 8.26], [-5.85, 6.62, 8.32], [-6.75, 9.19, 8.32], [-7.64, 11.76, 8.35], [1.42, 9.18, 8.35], [-1.3, 1.47, 8.32], [-2.22, 4.02, 8.29], [-3.18, 6.61, 8.3], [-4.03, 9.2, 8.34], [-4.92, 11.79, 8.29], [-7.65, 4.09, 8.31], [-8.59, 6.65, 8.36], [-1.32, 9.17, 8.37], [-2.2, 11.71, 8.35], [-4.91, 4.04, 8.33], [-7.09, 12.67, 10.62], [-7.49, 11.35, 10.66], [-4.69, 11.96, 10.5], [-5.09, 10.63, 10.43], [-2.31, 11.28, 10.68], [-2.7, 9.92, 10.61], [0.0, 10.58, 11.14], [-0.4, 9.25, 11.06], [-6.5, 10.34, 10.47], [-6.89, 9.01, 10.56], [-4.1, 9.62, 10.58], [-4.48, 8.29, 10.6], [-1.76, 8.92, 10.94], [-2.17, 7.62, 11.19], [0.57, 8.23, 11.09], [0.16, 6.91, 11.14], [-8.28, 8.71, 10.67], [1.31, 2.23, 10.8], [-5.89, 8.01, 10.49], [-6.29, 6.67, 10.58], [-3.52, 7.3, 10.93], [-3.92, 5.98, 10.93], [-1.2, 6.61, 11.33], [-1.6, 5.28, 11.35], [1.12, 5.91, 10.87], [0.72, 4.57, 10.91], [-7.69, 6.38, 10.63], [-8.1, 5.03, 10.63], [-5.29, 5.68, 10.64], [-5.7, 4.33, 10.6], [-2.96, 4.97, 11.19], [-3.35, 3.65, 11.06], [-0.62, 4.27, 11.23], [-1.01, 2.94, 11.28], [-7.1, 4.04, 10.54], [-5.7, 12.97, 10.45], [-4.7, 3.35, 10.7], [-3.29, 12.27, 10.54], [-2.39, 2.64, 11.21], [-0.96, 11.58, 11.02], [-0.04, 1.93, 11.12], [-0.44, 0.61, 11.12], [2.33, 9.87, 10.88], [1.92, 8.54, 10.87], [-1.73, 6.71, 9.31]]}, "notes_on_the_results": {"doubts": ["For H on a site, at the interface: in RPBE+D4, the program warns that its dispersion energy in the cell without the defect may not compare with other structures'.", "For H on a site, at the interface: in RPBE+D4, the program warns that its dispersion energy at its lowest form may not compare with other structures'.", "For H as an interstitial, at the interface: in RPBE+D4, the program warns that its dispersion energy in the cell without the defect may not compare with other structures'.", "For H as an interstitial, at the interface: in RPBE+D4, the program warns that its dispersion energy at its lowest form may not compare with other structures'.", "For H as an interstitial, at the interface: in RPBE+D4, the point that the search took for its top along [-111] lies under its lowest form or another point of that route, so no barrier is given, nor any value that this route might decide.", "For H as an interstitial, at the interface: in RPBE+D4, the program warns that its dispersion energy at its highest point along [-111] may not compare with other structures'.", "For H as an interstitial, at the interface: in RPBE+D4, the point that the search took for its top along [1-12] lies under its lowest form or another point of that route, so no barrier is given, nor any value that this route might decide.", "For H as an interstitial, at the interface: in RPBE+D4, the program warns that its dispersion energy at its highest point along [1-12] may not compare with other structures'."]}, "run_times": ["r²SCAN+rVV10 stresses of the perfect crystal, for its lattice, in the DFT code (1 atoms): 11 s on 16 vCPUs (AMD EPYC).", "search for forms and paths on the learned potential PET-MAD, 13 runs (128 to 185 atoms): 2 to 567 s each on 8 vCPUs (AMD EPYC, Intel Xeon).", "search for forms and paths on the learned potential PET-MAD (185 atoms): 8,981 s on 16 vCPUs (AMD EPYC).", "force constants on the learned potential PET-MAD, from which DFT's optimiser starts, 11 runs (184 to 185 atoms): 55 to 232 s each on 8 vCPUs (AMD EPYC, Intel Xeon).", "r²SCAN+rVV10 relaxations of forms, paths and saddles in the DFT code, 12 runs (184 to 185 atoms): 16 to 142 s each on one H100.", "r²SCAN+rVV10 single point, with a search for lower electronic states, in the DFT code, 17 runs (128 to 185 atoms): 34 to 57 s each on one H100.", "rev-vdW-DF2 stresses of the perfect crystal, for its lattice, in the DFT code (1 atoms): 12 s on 16 vCPUs (AMD EPYC).", "rev-vdW-DF2 single point, with a search for lower electronic states, in the DFT code, 10 runs (128 to 185 atoms): 15 to 45 s each on one H100.", "RPBE+D4 stresses of the perfect crystal, for its lattice, in the DFT code (1 atoms): 9 s on 16 vCPUs (AMD EPYC).", "RPBE+D4 single point, with a search for lower electronic states, in the DFT code, 10 runs (128 to 185 atoms): 24 to 32 s each on one H100.", "r²SCAN+rVV10 relaxations of forms, paths and saddles in the DFT code, 4 runs (128 to 129 atoms): 540 to 990 s each on 8 vCPUs (AMD EPYC 9755).", "r²SCAN+rVV10 single point, with a search for lower electronic states, in the DFT code (128 atoms): 382 s on 16 vCPUs (AMD EPYC)."]}